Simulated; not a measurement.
{"series": "On CoCl₂(10-14), one Co atom takes one PEt₃ after another", "what_changes": "their number", "about": "These values are gathered from the members' own records, and the series may have further members that aren't given here. A pair of members is compared in the methods that have both. The methods disagree on it if two put it in opposite orders, each by more than any stated margin, and it's otherwise too close to tell if one is within that margin. Signs are counted likewise. A percentage is null where the mean size is within the margin. Agreement between methods doesn't show that they're right.", "quantities": [{"quantity": "the energy to take up the last ligand, in eV", "methods_and_checks": ["A model of a step in thermal atomic layer etching. Materials and reagents are varied systematically, so this pair needn't be a known or workable etch. Each value is the energy of its equation's right side less the left, so a large positive one is a very unfavourable step. What isn't in square brackets is a gas. Each gas is the one written molecule, though some would condense or form dimers, as those of Al and Ga do strongly. Plane-wave PAW DFT, with no zero-point terms. Learned potentials proposed the structures, r²SCAN+rVV10 converged them, and any other method is a single point on those. RPBE has no dispersion term, so can put a state that dispersion binds, as it does a large adsorbed molecule, far too high. This sort of step hasn't been checked against measurements on surfaces. With two or more ligands on the atom, one search alone can miss a far lower form. "], "members": [{"member": "1", "note": "[surface] + PEt₃ → [Co with 1 PEt₃]. In r²SCAN+rVV10 another spin of the surface lies within 0.3 eV, which the other methods didn't calculate and may prefer. PEt₃ is triethylphosphine. HSE06-D3(BJ) and rev-vdW-DF2 are less sure here.", "r²SCAN+rVV10": -1.64, "HSE06-D3(BJ)": -1.63, "rev-vdW-DF2": -1.59, "RPBE": -0.48}, {"member": "2", "note": "[Co with 1 PEt₃] + PEt₃ → [Co with 2 PEt₃]. In r²SCAN+rVV10 another spin of the surface lies within 0.3 eV, which the other methods didn't calculate and may prefer. With 2 PEt₃, a form with a ligand on a neighbouring atom may lie lower. With 2 PEt₃, the Co atom has moved 2.0 Å from its site, and is already partly removed. PEt₃ is triethylphosphine. HSE06-D3(BJ) and rev-vdW-DF2 are less sure here. Its own record lists a doubt.", "r²SCAN+rVV10": -0.68, "HSE06-D3(BJ)": -0.6, "rev-vdW-DF2": -0.8, "RPBE": 0.19}], "agreement": {"margin": 0.03, "all methods but RPBE": {"on_each_member's_sign": {"agree": 2, "disagree": 0}, "on_each_pair's_order": {"agree": 1, "disagree": 0}}, "all methods": {"on_each_member's_sign": {"agree": 1, "disagree": 1}, "on_each_pair's_order": {"agree": 1, "disagree": 0}}, "HSE06-D3(BJ) against r²SCAN+rVV10": {"on_each_member's_sign": {"agree": 2, "disagree": 0}, "on_each_pair's_order": {"agree": 1, "disagree": 0}, "mean_difference": 0.045, "mean_absolute_difference_as_percent_of_the_mean_size": 3.9, "mean_absolute_difference_in_changes_between_members_as_percent_of_their_mean_size": 7.3}, "rev-vdW-DF2 against r²SCAN+rVV10": {"on_each_member's_sign": {"agree": 2, "disagree": 0}, "on_each_pair's_order": {"agree": 1, "disagree": 0}, "mean_difference": -0.035, "mean_absolute_difference_as_percent_of_the_mean_size": 7.3, "mean_absolute_difference_in_changes_between_members_as_percent_of_their_mean_size": 17.7}, "RPBE against r²SCAN+rVV10": {"on_each_member's_sign": {"agree": 1, "disagree": 1}, "on_each_pair's_order": {"agree": 1, "disagree": 0}, "mean_difference": 1.02, "mean_absolute_difference_as_percent_of_the_mean_size": 87.5, "mean_absolute_difference_in_changes_between_members_as_percent_of_their_mean_size": 30.2}}}, {"quantity": "the energy for the atom to leave with its ligands, in eV", "methods_and_checks": ["A model of a step in thermal atomic layer etching. Materials and reagents are varied systematically, so this pair needn't be a known or workable etch. Each value is the energy of its equation's right side less the left, so a large positive one is a very unfavourable step. What isn't in square brackets is a gas. Each gas is the one written molecule, though some would condense or form dimers, as those of Al and Ga do strongly. Plane-wave PAW DFT, with no zero-point terms. Learned potentials proposed the structures, r²SCAN+rVV10 converged them, and any other method is a single point on those. RPBE has no dispersion term, so can put a state that dispersion binds, as it does a large adsorbed molecule, far too high. This sort of step hasn't been checked against measurements on surfaces. With two or more ligands on the atom, one search alone can miss a far lower form. "], "members": [{"member": "1", "note": "[Co with 1 PEt₃] → [vacancy] + CoCl₂(PEt₃). In r²SCAN+rVV10 another spin of the surface lies within 0.3 eV, which the other methods didn't calculate and may prefer. In r²SCAN+rVV10 another spin of CoCl₂(PEt₃) lies within 0.3 eV, which the other methods didn't calculate and may prefer. HSE06-D3(BJ) and rev-vdW-DF2 are less sure here.", "r²SCAN+rVV10": 2.82, "HSE06-D3(BJ)": 3.08, "rev-vdW-DF2": 2.15, "RPBE": 0.18}, {"member": "2", "note": "[Co with 2 PEt₃] → [vacancy] + CoCl₂(PEt₃)₂. With 2 PEt₃, a form with a ligand on a neighbouring atom may lie lower. In r²SCAN+rVV10 another spin of the surface lies within 0.3 eV, which the other methods didn't calculate and may prefer. With 2 PEt₃, the Co atom has moved 2.0 Å from its site, and is already partly removed. In r²SCAN+rVV10 another spin of CoCl₂(PEt₃)₂ lies within 0.3 eV, which the other methods didn't calculate and may prefer. HSE06-D3(BJ) and rev-vdW-DF2 are less sure here. Its own record lists a doubt.", "r²SCAN+rVV10": 1.93, "HSE06-D3(BJ)": 2.21, "rev-vdW-DF2": 1.48, "RPBE": -0.87, "ωB97M-V": 2.39}], "agreement": {"margin": 0.03, "all methods but RPBE": {"on_each_member's_sign": {"agree": 2, "disagree": 0}, "on_each_pair's_order": {"agree": 1, "disagree": 0}}, "all methods": {"on_each_member's_sign": {"agree": 1, "disagree": 1}, "on_each_pair's_order": {"agree": 1, "disagree": 0}}, "HSE06-D3(BJ) against r²SCAN+rVV10": {"on_each_member's_sign": {"agree": 2, "disagree": 0}, "on_each_pair's_order": {"agree": 1, "disagree": 0}, "mean_difference": 0.27, "mean_absolute_difference_as_percent_of_the_mean_size": 11.4, "mean_absolute_difference_in_changes_between_members_as_percent_of_their_mean_size": 2.2}, "rev-vdW-DF2 against r²SCAN+rVV10": {"on_each_member's_sign": {"agree": 2, "disagree": 0}, "on_each_pair's_order": {"agree": 1, "disagree": 0}, "mean_difference": -0.56, "mean_absolute_difference_as_percent_of_the_mean_size": 23.6, "mean_absolute_difference_in_changes_between_members_as_percent_of_their_mean_size": 24.7}, "RPBE against r²SCAN+rVV10": {"on_each_member's_sign": {"agree": 1, "disagree": 1}, "on_each_pair's_order": {"agree": 1, "disagree": 0}, "mean_difference": -2.72, "mean_absolute_difference_as_percent_of_the_mean_size": 114.5, "mean_absolute_difference_in_changes_between_members_as_percent_of_their_mean_size": 18.0}}}, {"quantity": "the energy of the whole removal from this site, in eV", "methods_and_checks": ["A model of a step in thermal atomic layer etching. Materials and reagents are varied systematically, so this pair needn't be a known or workable etch. Each value is the energy of its equation's right side less the left, so a large positive one is a very unfavourable step. What isn't in square brackets is a gas. Each gas is the one written molecule, though some would condense or form dimers, as those of Al and Ga do strongly. Plane-wave PAW DFT, with no zero-point terms. Learned potentials proposed the structures, r²SCAN+rVV10 converged them, and any other method is a single point on those. RPBE has no dispersion term, so can put a state that dispersion binds, as it does a large adsorbed molecule, far too high. This sort of step hasn't been checked against measurements on surfaces. With two or more ligands on the atom, one search alone can miss a far lower form. "], "members": [{"member": "1", "note": "[surface] + PEt₃ → [vacancy] + CoCl₂(PEt₃). In r²SCAN+rVV10 another spin of CoCl₂(PEt₃) lies within 0.3 eV, which the other methods didn't calculate and may prefer. HSE06-D3(BJ) and rev-vdW-DF2 are less sure here.", "r²SCAN+rVV10": 1.18, "HSE06-D3(BJ)": 1.45, "rev-vdW-DF2": 0.56, "RPBE": -0.31, "ωB97M-V": 1.67}, {"member": "2", "note": "[surface] + 2 PEt₃ → [vacancy] + CoCl₂(PEt₃)₂. In r²SCAN+rVV10 another spin of CoCl₂(PEt₃)₂ lies within 0.3 eV, which the other methods didn't calculate and may prefer. HSE06-D3(BJ) and rev-vdW-DF2 are less sure here. Its own record lists a doubt.", "r²SCAN+rVV10": -0.39, "HSE06-D3(BJ)": -0.03, "rev-vdW-DF2": -0.91, "RPBE": -1.16, "ωB97M-V": 0.27}], "agreement": {"margin": 0.03, "all methods but RPBE": {"on_each_member's_sign": {"agree": 1, "disagree": 1}, "on_each_pair's_order": {"agree": 1, "disagree": 0}}, "all methods": {"on_each_member's_sign": {"agree": 0, "disagree": 2}, "on_each_pair's_order": {"agree": 1, "disagree": 0}}, "HSE06-D3(BJ) against r²SCAN+rVV10": {"on_each_member's_sign": {"agree": 1, "disagree": 0, "too_close_to_tell": 1}, "on_each_pair's_order": {"agree": 1, "disagree": 0}, "mean_difference": 0.315, "mean_absolute_difference_as_percent_of_the_mean_size": 40.1, "mean_absolute_difference_in_changes_between_members_as_percent_of_their_mean_size": 5.7}, "rev-vdW-DF2 against r²SCAN+rVV10": {"on_each_member's_sign": {"agree": 2, "disagree": 0}, "on_each_pair's_order": {"agree": 1, "disagree": 0}, "mean_difference": -0.57, "mean_absolute_difference_as_percent_of_the_mean_size": 72.6, "mean_absolute_difference_in_changes_between_members_as_percent_of_their_mean_size": 6.4}, "ωB97M-V against r²SCAN+rVV10": {"on_each_member's_sign": {"agree": 1, "disagree": 1}, "on_each_pair's_order": {"agree": 1, "disagree": 0}, "mean_difference": 0.575, "mean_absolute_difference_as_percent_of_the_mean_size": 73.2, "mean_absolute_difference_in_changes_between_members_as_percent_of_their_mean_size": 10.8}, "RPBE against r²SCAN+rVV10": {"on_each_member's_sign": {"agree": 1, "disagree": 1}, "on_each_pair's_order": {"agree": 1, "disagree": 0}, "mean_difference": -1.13, "mean_absolute_difference_as_percent_of_the_mean_size": 143.9, "mean_absolute_difference_in_changes_between_members_as_percent_of_their_mean_size": 45.9}}}, {"quantity": "the energy of the whole removal from the bulk crystal, in eV", "methods_and_checks": ["A model of a step in thermal atomic layer etching. Materials and reagents are varied systematically, so this pair needn't be a known or workable etch. Each value is the energy of its equation's right side less the left, so a large positive one is a very unfavourable step. What isn't in square brackets is a gas. Each gas is the one written molecule, though some would condense or form dimers, as those of Al and Ga do strongly. Plane-wave PAW DFT, with no zero-point terms. Learned potentials proposed the structures, r²SCAN+rVV10 converged them, and any other method is a single point on those. RPBE has no dispersion term, so can put a state that dispersion binds, as it does a large adsorbed molecule, far too high. This sort of step hasn't been checked against measurements on surfaces. With two or more ligands on the atom, one search alone can miss a far lower form. "], "members": [{"member": "1", "note": "[Co's share of the crystal] + PEt₃ → CoCl₂(PEt₃). In r²SCAN+rVV10 another spin of CoCl₂(PEt₃) lies within 0.3 eV, which the other methods didn't calculate and may prefer.", "r²SCAN+rVV10": 0.63, "HSE06-D3(BJ)": 0.78, "rev-vdW-DF2": 0.33, "RPBE": -0.42, "ωB97M-V": 0.94}, {"member": "2", "note": "[Co's share of the crystal] + 2 PEt₃ → CoCl₂(PEt₃)₂. In r²SCAN+rVV10 another spin of CoCl₂(PEt₃)₂ lies within 0.3 eV, which the other methods didn't calculate and may prefer. Its own record lists a doubt.", "r²SCAN+rVV10": -0.93, "HSE06-D3(BJ)": -0.7, "rev-vdW-DF2": -1.15, "RPBE": -1.26, "ωB97M-V": -0.46}], "agreement": {"margin": 0.03, "all methods but RPBE": {"on_each_member's_sign": {"agree": 2, "disagree": 0}, "on_each_pair's_order": {"agree": 1, "disagree": 0}}, "all methods": {"on_each_member's_sign": {"agree": 1, "disagree": 1}, "on_each_pair's_order": {"agree": 1, "disagree": 0}}, "HSE06-D3(BJ) against r²SCAN+rVV10": {"on_each_member's_sign": {"agree": 2, "disagree": 0}, "on_each_pair's_order": {"agree": 1, "disagree": 0}, "mean_difference": 0.19, "mean_absolute_difference_as_percent_of_the_mean_size": 24.4, "mean_absolute_difference_in_changes_between_members_as_percent_of_their_mean_size": 5.1}, "rev-vdW-DF2 against r²SCAN+rVV10": {"on_each_member's_sign": {"agree": 2, "disagree": 0}, "on_each_pair's_order": {"agree": 1, "disagree": 0}, "mean_difference": -0.26, "mean_absolute_difference_as_percent_of_the_mean_size": 33.3, "mean_absolute_difference_in_changes_between_members_as_percent_of_their_mean_size": 5.1}, "ωB97M-V against r²SCAN+rVV10": {"on_each_member's_sign": {"agree": 2, "disagree": 0}, "on_each_pair's_order": {"agree": 1, "disagree": 0}, "mean_difference": 0.39, "mean_absolute_difference_as_percent_of_the_mean_size": 50.0, "mean_absolute_difference_in_changes_between_members_as_percent_of_their_mean_size": 10.3}, "RPBE against r²SCAN+rVV10": {"on_each_member's_sign": {"agree": 1, "disagree": 1}, "on_each_pair's_order": {"agree": 1, "disagree": 0}, "mean_difference": -0.69, "mean_absolute_difference_as_percent_of_the_mean_size": 88.5, "mean_absolute_difference_in_changes_between_members_as_percent_of_their_mean_size": 46.2}}}]}